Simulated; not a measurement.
{"series": "The (111) films of Ir (fcc), with Cl on the upper face", "what_changes": "the thickness", "about": "These values are gathered from the members' own records, and the series may have further members that aren't given here. A pair of members is compared in the methods that have both. The methods disagree on it if two put it in opposite orders, each by more than any stated margin, and it's otherwise too close to tell if one is within that margin. Signs are counted likewise. A percentage is null where the mean size is within the margin. Agreement between methods doesn't show that they're right.", "quantities": [{"quantity": "the ballistic conductance per area along [10-1], in 1/(fΩ m²)", "methods_and_checks": ["Plane-wave DFT in VASP, for perfect, free-standing cuts through the crystal, relaxed in r²SCAN, and scaled to each other method's lattice. The cover has one atom in every 2 repeats of the bare film, or 7.8 per nm². It's perfectly ordered, so it changes the bands but scatters nothing. Its atoms lie 2.7 Å apart, in rows that are 4.7 Å apart and run at 60° to [10-1] and 30° to [1-21]. PBEsol+SOC has spin–orbit coupling. Sizes are nominal. The ballistic conductance counts the open channels at 300 K, and isn't a resistivity. It hasn't been checked against measurements."], "members": [{"member": "0.67 nm, of Ir6Cl", "note": "Cl atoms this close in their rows probably repel one another, so they bind more weakly than in a sparser cover, and their overlap may be much of the change in conductance.", "r²SCAN": 1.54, "PBEsol": 1.58, "RPBE": 1.54, "PBEsol+SOC": 1.43}, {"member": "1.11 nm, of Ir10Cl", "note": "Cl atoms this close in their rows probably repel one another, so they bind more weakly than in a sparser cover, and their overlap may be much of the change in conductance. Of the bare film. The largest moment in r²SCAN was 0.16 μB in the relaxation, and 0.00 μB in a final run from those moments, with a narrower smearing and denser k-points, so the moments are unsure.", "r²SCAN": 1.48, "PBEsol": 1.49, "RPBE": 1.45, "PBEsol+SOC": 1.35}], "agreement": {"margin": 0.06, "all methods": {"on_each_member's_sign": {"agree": 2, "disagree": 0}, "on_each_pair's_order": {"agree": 0, "disagree": 0, "too_close_to_tell": 1}}, "PBEsol against r²SCAN": {"on_each_member's_sign": {"agree": 2, "disagree": 0}, "on_each_pair's_order": {"agree": 0, "disagree": 0, "too_close_to_tell": 1}, "mean_difference": 0.025, "mean_absolute_difference_as_percent_of_the_mean_size": 1.7, "mean_absolute_difference_in_changes_between_members_as_percent_of_their_mean_size": 50.0}, "RPBE against r²SCAN": {"on_each_member's_sign": {"agree": 2, "disagree": 0}, "on_each_pair's_order": {"agree": 0, "disagree": 0, "too_close_to_tell": 1}, "mean_difference": -0.015, "mean_absolute_difference_as_percent_of_the_mean_size": 1.0, "mean_absolute_difference_in_changes_between_members_as_percent_of_their_mean_size": 50.0}, "PBEsol+SOC against r²SCAN": {"on_each_member's_sign": {"agree": 2, "disagree": 0}, "on_each_pair's_order": {"agree": 0, "disagree": 0, "too_close_to_tell": 1}, "mean_difference": -0.12, "mean_absolute_difference_as_percent_of_the_mean_size": 7.9, "mean_absolute_difference_in_changes_between_members_as_percent_of_their_mean_size": 33.3}}}, {"quantity": "the ballistic conductance per area along [1-21], in 1/(fΩ m²)", "methods_and_checks": ["Plane-wave DFT in VASP, for perfect, free-standing cuts through the crystal, relaxed in r²SCAN, and scaled to each other method's lattice. The cover has one atom in every 2 repeats of the bare film, or 7.8 per nm². It's perfectly ordered, so it changes the bands but scatters nothing. Its atoms lie 2.7 Å apart, in rows that are 4.7 Å apart and run at 60° to [10-1] and 30° to [1-21]. PBEsol+SOC has spin–orbit coupling. Sizes are nominal. The ballistic conductance counts the open channels at 300 K, and isn't a resistivity. It hasn't been checked against measurements."], "members": [{"member": "0.67 nm, of Ir6Cl", "note": "Cl atoms this close in their rows probably repel one another, so they bind more weakly than in a sparser cover, and their overlap may be much of the change in conductance.", "r²SCAN": 1.65, "PBEsol": 1.68, "RPBE": 1.64, "PBEsol+SOC": 1.58}, {"member": "1.11 nm, of Ir10Cl", "note": "Cl atoms this close in their rows probably repel one another, so they bind more weakly than in a sparser cover, and their overlap may be much of the change in conductance. Of the bare film. The largest moment in r²SCAN was 0.16 μB in the relaxation, and 0.00 μB in a final run from those moments, with a narrower smearing and denser k-points, so the moments are unsure.", "r²SCAN": 1.52, "PBEsol": 1.55, "RPBE": 1.5, "PBEsol+SOC": 1.47}], "agreement": {"margin": 0.06, "all methods": {"on_each_member's_sign": {"agree": 2, "disagree": 0}, "on_each_pair's_order": {"agree": 1, "disagree": 0}}, "PBEsol against r²SCAN": {"on_each_member's_sign": {"agree": 2, "disagree": 0}, "on_each_pair's_order": {"agree": 1, "disagree": 0}, "mean_difference": 0.03, "mean_absolute_difference_as_percent_of_the_mean_size": 1.9, "mean_absolute_difference_in_changes_between_members_as_percent_of_their_mean_size": 0.0}, "RPBE against r²SCAN": {"on_each_member's_sign": {"agree": 2, "disagree": 0}, "on_each_pair's_order": {"agree": 1, "disagree": 0}, "mean_difference": -0.015, "mean_absolute_difference_as_percent_of_the_mean_size": 0.9, "mean_absolute_difference_in_changes_between_members_as_percent_of_their_mean_size": 7.7}, "PBEsol+SOC against r²SCAN": {"on_each_member's_sign": {"agree": 2, "disagree": 0}, "on_each_pair's_order": {"agree": 1, "disagree": 0}, "mean_difference": -0.06, "mean_absolute_difference_as_percent_of_the_mean_size": 3.8, "mean_absolute_difference_in_changes_between_members_as_percent_of_their_mean_size": 15.4}}}, {"quantity": "the adsorption energy over half a molecule, in eV", "methods_and_checks": ["Plane-wave DFT in VASP, for perfect, free-standing cuts through the crystal, relaxed in r²SCAN, and scaled to each other method's lattice. The cover has one atom in every 2 repeats of the bare film, or 7.8 per nm². It's perfectly ordered, so it changes the bands but scatters nothing. Its atoms lie 2.7 Å apart, in rows that are 4.7 Å apart and run at 60° to [10-1] and 30° to [1-21]. PBEsol+SOC has spin–orbit coupling. Sizes are nominal. The ballistic conductance counts the open channels at 300 K, and isn't a resistivity. It hasn't been checked against measurements."], "members": [{"member": "0.67 nm, of Ir6Cl", "note": "Cl atoms this close in their rows probably repel one another, so they bind more weakly than in a sparser cover, and their overlap may be much of the change in conductance.", "r²SCAN": -1.26, "PBEsol": -1.27, "RPBE": -0.85}, {"member": "1.11 nm, of Ir10Cl", "note": "Cl atoms this close in their rows probably repel one another, so they bind more weakly than in a sparser cover, and their overlap may be much of the change in conductance. Of the bare film. The largest moment in r²SCAN was 0.16 μB in the relaxation, and 0.00 μB in a final run from those moments, with a narrower smearing and denser k-points, so the moments are unsure.", "r²SCAN": -1.21, "PBEsol": -1.23, "RPBE": -0.81}], "agreement": {"margin": 0.03, "all methods": {"on_each_member's_sign": {"agree": 2, "disagree": 0}, "on_each_pair's_order": {"agree": 1, "disagree": 0}}, "PBEsol against r²SCAN": {"on_each_member's_sign": {"agree": 2, "disagree": 0}, "on_each_pair's_order": {"agree": 1, "disagree": 0}, "mean_difference": -0.015, "mean_absolute_difference_as_percent_of_the_mean_size": 1.2, "mean_absolute_difference_in_changes_between_members_as_percent_of_their_mean_size": 20.0}, "RPBE against r²SCAN": {"on_each_member's_sign": {"agree": 2, "disagree": 0}, "on_each_pair's_order": {"agree": 1, "disagree": 0}, "mean_difference": 0.405, "mean_absolute_difference_as_percent_of_the_mean_size": 32.8, "mean_absolute_difference_in_changes_between_members_as_percent_of_their_mean_size": 20.0}}}]}